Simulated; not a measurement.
{"material": "amorphous Ge₃₃As₁₄Si₈Se₄₅", "family": "chalcogenide glasses", "design": {"Ge": 33, "As": 14, "Sb": 0, "Si": 8, "Ga": 0, "chalcogens": {"Se": 100}}, "nominal_atomic_percent": {"Ge": 33, "As": 14, "Si": 8, "Se": 45.0}, "method": "One small cell of this glass, which a learned potential quenched from the melt. r²SCAN-D3 in the DFT code relaxed the atoms without spin, in a cell whose volume the potential had set, and HSE06 was run on the result. A gap lies between a cell's highest filled and lowest empty levels at Γ. The gap without tail states leaves about four orbitals per hundred atoms out of each band. The formation energy is from the elements' crystals, with no correction. The quench is many orders of magnitude faster than any real melt's, and the glass has no hydrogen or pores, so a deposited film may be denser or lighter. This composition may crystallise or unmix when it is really melted. In tests r²SCAN-D3 lowered the potential's resting cells by 20 to 75 meV/atom, so the potential's structures are approximate.", "check_against_measurements": "None of these values has been checked against measurements.", "atoms_in_the_cell": {"As": 12, "Ge": 27, "Se": 37, "Si": 6}, "shows_crystalline_order": false, "formation_energy_ev_per_atom": -0.116, "r2scan_gap_ev": 0.766, "r2scan_gap_without_tail_states_ev": 1.643, "hse06_gap_ev": 1.066, "hse06_gap_without_tail_states_ev": 2.064, "relaxation": {"converged": true, "steps": 10, "energy_change_ev": -2.306, "largest_force_left_ev_per_angstrom": 0.042}, "structure_from_the_learned_potential": {"cubic_cell_side_angstrom": 13.145, "positions_angstrom": {"As": [[9.877, 8.093, 2.998], [3.114, 1.029, 3.475], [2.253, 6.717, 5.037], [10.901, 6.904, 4.912], [3.885, 12.466, 1.89], [4.511, 0.332, 6.829], [1.088, 11.593, 4.847], [7.601, 9.538, 6.163], [5.289, 1.198, 4.594], [4.801, 3.463, 5.448], [4.448, 2.449, 12.957], [5.046, 2.576, 7.778]], "Ge": [[2.095, 10.311, 6.873], [8.921, 0.668, 2.803], [10.864, 6.972, 10.449], [0.083, 4.676, 2.958], [2.485, 4.168, 9.508], [5.509, 8.381, 3.524], [3.65, 7.702, 9.991], [5.379, 11.216, 9.981], [11.628, 0.625, 10.917], [1.532, 7.901, 11.299], [8.702, 2.871, 4.072], [0.336, 9.74, 3.508], [13.136, 7.198, 9.435], [4.345, 4.979, 12.784], [11.227, 10.145, 2.538], [8.561, 4.549, 11.331], [0.051, 7.892, 5.109], [12.344, 12.194, 9.16], [10.303, 12.884, 12.854], [1.651, 12.326, 8.386], [3.058, 2.831, 1.809], [5.709, 6.904, 11.466], [2.964, 10.695, 3.363], [7.501, 6.398, 8.605], [9.077, 8.493, 11.511], [7.17, 3.936, 5.758], [6.953, 0.144, 1.28]], "Se": [[11.248, 12.753, 7.06], [9.688, 5.53, 8.882], [4.215, 9.521, 8.48], [10.843, 1.195, 1.508], [9.89, 11.729, 3.941], [6.926, 10.026, 2.256], [0.004, 4.705, 8.737], [7.297, 8.525, 9.701], [6.413, 2.553, 1.168], [9.218, 4.588, 2.434], [2.108, 5.135, 11.85], [7.954, 6.552, 12.788], [7.979, 12.932, 12.25], [10.981, 10.6, 0.211], [4.593, 10.248, 12.14], [0.905, 10.342, 10.964], [11.417, 5.172, 12.058], [0.415, 6.747, 1.747], [10.334, 2.295, 9.771], [2.17, 0.994, 6.868], [6.225, 4.908, 10.06], [0.331, 2.078, 11.419], [7.592, 11.801, 7.135], [10.256, 10.943, 9.975], [4.592, 10.165, 5.029], [3.331, 12.982, 10.155], [10.742, 3.12, 5.348], [3.579, 8.664, 1.779], [7.048, 6.321, 6.276], [1.316, 4.505, 5.002], [9.864, 9.149, 6.921], [0.079, 8.804, 7.44], [3.297, 6.129, 8.242], [3.973, 5.148, 2.213], [7.465, 2.567, 7.704], [0.684, 2.908, 1.534], [1.894, 12.463, 0.529]], "Si": [[11.002, 4.797, 3.827], [2.472, 6.87, 2.677], [8.481, 9.851, 3.894], [2.702, 11.456, 11.778], [12.076, 3.613, 10.501], [9.709, 11.251, 7.792]]}}, "structure_relaxed_by_dft": {"cubic_cell_side_angstrom": 13.145, "positions_angstrom": {"As": [[9.919, 8.206, 2.88], [2.871, 1.028, 3.597], [2.243, 6.722, 5.008], [10.901, 6.955, 4.822], [3.574, 12.371, 2.027], [4.269, 13.115, 6.824], [0.97, 11.673, 5.242], [7.633, 9.472, 6.04], [5.075, 0.954, 4.671], [4.746, 3.165, 5.74], [4.526, 2.491, 12.863], [5.109, 2.031, 7.955]], "Ge": [[2.075, 10.11, 6.996], [8.83, 0.658, 2.575], [10.767, 7.127, 10.427], [0.035, 4.613, 2.8], [2.687, 4.357, 9.428], [5.616, 8.285, 3.159], [3.608, 7.979, 10.103], [5.19, 11.675, 10.18], [11.884, 0.759, 10.99], [1.523, 7.969, 11.58], [8.805, 2.755, 4.086], [0.42, 9.885, 3.596], [0.005, 7.329, 9.546], [4.276, 4.953, 12.805], [11.322, 10.257, 2.565], [8.515, 4.477, 11.504], [0.044, 7.923, 5.025], [12.284, 12.536, 9.036], [10.542, 12.88, 12.864], [1.534, 12.117, 8.523], [3.097, 2.699, 1.784], [5.62, 6.666, 11.468], [2.737, 10.81, 3.78], [7.543, 6.178, 8.548], [8.862, 8.615, 11.378], [7.163, 3.495, 5.844], [6.863, 0.239, 0.962]], "Se": [[11.118, 13.114, 7.008], [9.68, 5.341, 9.137], [4.472, 9.749, 8.802], [10.933, 1.155, 1.562], [9.772, 11.83, 3.88], [6.887, 10.222, 2.139], [0.125, 4.943, 8.829], [7.445, 8.377, 9.364], [6.648, 2.801, 0.776], [9.061, 4.626, 2.551], [2.136, 5.203, 11.769], [7.791, 6.692, 12.686], [8.284, 12.891, 12.168], [11.051, 10.565, 0.228], [4.516, 10.622, 12.359], [0.828, 10.418, 10.902], [11.473, 5.447, 12.133], [0.484, 6.665, 1.652], [10.491, 2.456, 10.046], [2.136, 1.035, 7.147], [6.224, 4.723, 10.018], [0.566, 2.286, 11.337], [7.62, 11.756, 6.945], [10.568, 10.939, 9.702], [4.371, 9.548, 4.944], [2.939, 13.109, 10.342], [10.895, 3.122, 5.251], [3.718, 8.369, 1.49], [7.325, 5.921, 6.217], [1.324, 4.5, 4.83], [9.998, 9.302, 6.621], [13.023, 8.748, 7.459], [3.546, 6.416, 8.328], [3.978, 5.007, 2.174], [7.582, 2.101, 7.709], [0.722, 2.812, 1.469], [1.531, 12.323, 0.735]], "Si": [[10.999, 4.836, 3.741], [2.515, 6.832, 2.621], [8.409, 9.901, 3.768], [2.482, 11.504, 11.964], [12.217, 3.842, 10.642], [9.792, 11.359, 7.58]]}}, "run_times": ["a learned potential's quench at 0.5 K/ps in LAMMPS, 4 melts to a run, 4 runs (400 atoms): 4,692 to 4,844 s each on 4 vCPUs (Intel Xeon).", "a learned potential's quench of 6 small cells in LAMMPS (82 atoms): 231 s on 4 vCPUs (AMD EPYC).", "r²SCAN-D3 relaxation, 6 runs (77 to 83 atoms): 86 to 623 s each on 16 vCPUs (AMD EPYC, Intel Xeon).", "r²SCAN-D3 single point, 6 runs (77 to 83 atoms): 9 to 23 s each on 16 vCPUs (AMD EPYC, Intel Xeon).", "HSE06 single point, 6 runs (77 to 83 atoms): 21 to 58 s each on 16 vCPUs (AMD EPYC, Intel Xeon)."]}